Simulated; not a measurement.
{"formula": "BaPt6B2", "space_group": "P6/mmm", "property": "plasma frequency and Fermi velocity", "method": {"name": "r²SCAN", "program": "The DFT code and BoltzTraP2 26.3.1", "known_error": "In our tests on 28 metals, its plasma frequencies missed the measured ones by 13% in the median and were mostly too high, most of all in the magnets Fe and FeSn, at 1.7 and 2.6 times the measured."}, "notes": ["BoltzTraP2 interpolated the bands from 270 irreducible k-points. The sums over the Fermi surface are at 300 K, without spin–orbit coupling. The plasma frequency is Drude's, unscreened. All electrons are taken to have one mean free path λ, which isn't calculated. Correlations that make electrons heavier are left out."], "structure": {"cell": {"a": 5.721, "c": 5.492}, "sites": [["Ba", "1a", 0, 0, 0], ["Pt", "6i", 0.5, 0, 0.2486], ["B", "2d", "1/3", "2/3", 0.5]], "relaxed_in": "r²SCAN", "starting_structure": "a guess, made by putting other elements into another crystal's structure, and relaxing or resizing it with learned potentials"}, "values": {"plasma_frequency_eV": 4.7, "rms_fermi_velocity_1e5_m_per_s": 7.47, "resistivity_times_mean_free_path_1e-16_ohm_m2": 17.4, "lowest_plasma_frequency_eV": 4.5, "highest_plasma_frequency_eV": 5.08, "resistivity_times_mean_free_path_along_best_axis_1e-16_ohm_m2": 15.3, "resistivity_times_mean_free_path_along_worst_axis_1e-16_ohm_m2": 18.7}, "ground_state": {"method": "r²SCAN", "program": "dft", "energy_above_hull_meV_per_atom": 0, "magnetic_order": "none"}, "notes_on_the_results": {"notes": ["The plasma frequency is 4.50 eV in the ab plane and 5.08 along c, with a root mean square of 4.70. On their own k-mesh, these sums have 0.26 states per eV and atom at the Fermi level.", "The resistivity times λ is 18.7 × 10⁻¹⁶ Ω m² in the ab plane and 15.3 along c, with a harmonic mean of 17.4."]}, "run_times": {"this_property": ["r²SCAN single point with band energies, 2 runs (9 atoms, 7×7×7 k-mesh): 14 s (bands at 50 k-points) and 22 s (bands at 133 k-points) on 4 vCPUs (AMD EPYC).", "r²SCAN single point with band energies, 3 runs (9 atoms, 7×7×7 k-mesh): from 8 s (bands at 270 k-points) to 16 s (bands at 320 k-points) on 16 vCPUs (AMD EPYC), summing to 38 s.", "BoltzTraP2, band interpolation and Boltzmann transport, 3 runs (9 atoms, 7 bands): from 13 s (133 irreducible k-points) to 17 s (270 irreducible k-points) on 4 vCPUs, summing to 44 s.", "Together these used 15 vCPU-minutes."]}}